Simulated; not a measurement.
{"material": "P4/mbm Nb₃Si₂(110) on F-43m GaP(110)", "family": "metals on semiconductors and insulators", "design": {"substrate": "GaP", "film": "Nb3Si2", "fit": 1}, "method": "One abrupt interface between two stoichiometric slabs in vacuum, at 0 K, with the film strained to the substrate. Indices are on the axes of each space group's standard setting. Each crystal was relaxed beforehand in r²SCAN+rVV10 in VASP. The learned potential PET-MAD ranked its faces and endings, and with D3 chose the arrangement, and but for magnetic metals and some other magnets set the film's thinning and inner displacements and each slab's far face, which DFT holds as they are. r²SCAN+rVV10 in our DFT code (PAW, 480 eV, dipole correction) relaxed up to 6 Å on each side of the interface, and the same atoms of each slab alone, for up to three pairs of endings. The values are those of the pair with the highest work of separation less the cost of its two cuts, which is the potential's less what the bare slabs gain in DFT. Band edges are those of the unstrained bulk crystals in HSE06, plus any spin–orbit shift from r²SCAN in VASP, lined up by the atoms' potentials in each slab's middle, and followed to the interface along any field there.", "check_against_measurements": {"summary": "The barriers were compared with published measurements on 249 pairs, whatever face was measured and with a pair's two barriers related by its measured gap, and were 0.45 eV off for electrons and 0.53 for holes (root mean square), with the largest misses on wide gaps. Their differences between two substrates under one metal beat predicting none, though for electrons only narrowly without the gaps of over 5 eV, but those between two metals on one substrate didn't: they were 0.44 eV off against 0.38, though 70% of those measured at 0.2 eV or more had the right sign. The works were compared with those of 62 pairs, mostly from liquid drops on ceramics or glass and then raised by 28% (the median by which the solid metals' calculated surface energies exceed their liquids' measured surface tensions), and were 0.76 J/m² too high on average, most of all on nitrides, SiC and diamond, and their differences were worse than predicting none (1.04 against 0.54 J/m²). The dipole is unchecked. Where two metals' barriers were calculated to differ by 0.65 eV or more, the measured difference was typically a third of that, so a ranking of metals is the calculation's, and may not hold in real contacts. The 25 electron barriers that were calculated at 0.6 eV or less, with 1.5 eV or more for holes, were 0.5 eV too low on average. About a fifth of the library was added after this comparison: most of its magnets, ordered alloys and semimetals, every crystal of over 24 atoms, and those with Pr, Nd or a noble gas. Eleven electron barriers with those metals, seven of them Cr's, were then 0.77 eV off, or 0.43 without Cr on BN, which was 2.2 eV too low. Three more were stopped unfinished.", "properties": {"electron barrier": {"bar": "missed, with an error in a change of substrate of 0.63 eV, against a bar of 0.40 and 1.31 for predicting no change", "least_change_taken_as_resolved": "0.65 eV"}, "hole barrier": {"bar": "missed, with an error in a change of substrate of 0.80 eV, against a bar of 0.40 and 1.71 for predicting no change", "least_change_taken_as_resolved": "0.8 eV"}}, "failed": {"a barrier's change between two metals on one substrate": "an error of 0.44 eV, against a bar of 0.40 and 0.38 for predicting no change", "work of separation": "an error in a change of 1.04 J/m², against a bar of 0.45 and 0.54 for predicting no change"}}, "known_limit": "Against measurements of liquid metals on crystals with a gap, this method's works of separation did worse than predicting no change. They are those of ideal, clean faces, and can be many times the measured ones, above all on diamond, SiC and nitrides. Our DFT code often warns that a k-mesh, which is shifted off Γ, lacks the crystal's symmetry. For 107 bulk crystals with that warning, the HSE06 gaps were within 0.1 eV of VASP's. Its effect on the slabs is untested.", "warnings": ["Nothing tests how far the two crystals would react in time, or whether this interface could be grown. Other faces, endings or oxygen contents can give very different values."], "substrate": {"formula": "GaP", "space_group": "F-43m", "lattice_lengths_A": [5.434, 5.434, 5.434], "face": "(110)", "cells_in_the_ending": 1, "outer_planes_before_relaxing": "GaP, GaP at 1.9 Å", "on_the_relaxed_bare_face": "each element's outermost atom lies at a depth of 0.0 Å for P and 0.6 Å for Ga", "hse06_gap_eV": 2.21, "r2scan_rvv10_gap_without_spin_orbit_coupling_eV": 1.79, "spin_orbit_coupling_included": true, "bare_ionisation_energy_eV": 5.74, "bare_electron_affinity_eV": 3.53}, "film": {"formula": "Nb3Si2", "space_group": "P4/mbm", "lattice_lengths_A": [6.72, 6.72, 3.497], "face": "(110)", "cells_in_the_ending": 1, "outer_planes_before_relaxing": "Si, Nb at 0.4 Å, Nb₂ at 1.2 Å, Nb at 1.9 Å", "on_the_relaxed_bare_face": "each element's outermost atom lies at a depth of 0.0 Å for Si and 0.6 Å for Nb", "note": "The lattice lengths are the unstrained crystal's, and the bare levels the strained film's.", "bare_work_function_eV": 4.68}, "fit": "2 cells of Nb₃Si₂(110) on 3 of GaP(110), with [001] along [1-1-2], in 62.6 Å² and 120 atoms; the film is strained by −0.9% and −4.9% in the plane and +2.5% along its normal", "values": {"electron_barrier_eV": 1.22, "hole_barrier_eV": 0.99, "work_of_separation_J_per_m2": 2.78, "shortest_distance_across_A": 2.23, "interface_dipole_eV": -0.08}, "standard_errors": {}, "definitions": {"electron_barrier_eV": "The substrate's conduction edge less the Fermi level.", "hole_barrier_eV": "The Fermi level less the substrate's valence edge.", "work_of_separation_J_per_m2": "The energy to part the interface into two relaxed slabs, with the film still strained.", "shortest_distance_across_A": "The shortest distance between an atom of the substrate and one of the film.", "interface_dipole_eV": "How far joining raises the film's levels against the substrate's, from where a common vacuum level puts them."}, "search": ["the learned potential PET-MAD, with D3's dispersion, relaxed 48 placings of 3 pairs of endings, and has a work of separation of 2.83 J/m² for this one", "GaP ends, before relaxing and in one cell of its face, in GaP, GaP at 1.9 Å", "Nb₃Si₂ ends, before relaxing and in one cell of its face, in Si, Nb at 0.4 Å, Nb₂ at 1.2 Å, Nb at 1.9 Å"], "other_endings": ["in the same DFT with Nb₃Si₂ ending in Nb₂Si₂, Si at 1.2 Å, Nb at 1.6 Å, Nb₂ at 2.4 Å, which ranks 1.05 J/m² behind: electron barrier 1.14 eV, hole barrier 1.07 eV, dipole −0.27 eV and work of separation 1.72 J/m², with a bare work function of 4.40 eV for Nb₃Si₂ and Si–P nearest across (its joined cell's furthest atom, of P, moved 1.21 Å; less sure, for a rearranged joined cell)", "in the same DFT with Nb₃Si₂ ending in NbSi, Si at 1.2 Å, Nb at 1.6 Å, Nb₂ at 2.4 Å (the cut goes through a plane of Nb₂Si₂, and leaves it partly filled, with NbSi), which ranks 1.37 J/m² behind: electron barrier 1.11 eV, hole barrier 1.11 eV, dipole −0.16 eV and work of separation 1.40 J/m², with a bare work function of 4.48 eV for Nb₃Si₂ and Si–P nearest across (its joined cell's furthest atom, of Ga, moved 1.12 Å)"], "bonding": "shortest distance across 2.23 Å (Si–P, the film's atom first); contacts within 1.17 times their covalent radii and 0.7 Å of both atoms' shortest: Si–P 3.2 per nm² at 2.23–2.25 Å, Nb–P 9.6 per nm² at 2.53–2.98 Å, Si–Ga 3.2 per nm² at 2.59–2.61 Å, Nb–Ga 12.8 per nm² at 2.73–3.23 Å", "structure": {"cell_A": [[3.843, 5.434, 0.0], [-7.685, 5.434, 0.0], [0.0, 0.0, 46.08]], "symbols": "Ga P Ga P Ga P Ga P Ga P Ga P Ga P Ga P Ga P Ga P Ga P Ga P Ga P Ga P Ga P Ga P Ga P Ga P Ga P Ga P Ga P Ga P Ga P Ga P Ga P Ga P Ga P Ga P Ga P Ga P Nb Nb Si Si Si Nb Nb Nb Nb Si Nb Nb Si Si Si Nb Nb Nb Nb Si Nb Nb Si Si Si Nb Nb Nb Nb Si Nb Nb Si Si Si Nb Nb Nb Nb Si Nb Nb Si Si Si Nb Nb Nb Nb Si Nb Nb Si Si Si Nb Nb Nb Nb Si", "substrate_atoms": 60, "positions_from_the_learned_potential_A": [[-1.93, 7.77, 7.49], [-3.85, 6.64, 6.89], [-3.84, 5.44, 8.94], [-5.77, 4.08, 9.03], [-1.92, 8.14, 10.96], [-3.84, 6.77, 10.92], [-3.84, 5.43, 12.86], [-1.92, 9.51, 12.86], [-1.92, 8.15, 14.78], [-3.84, 6.79, 14.78], [-3.84, 5.43, 16.7], [-1.92, 9.51, 16.7], [-1.92, 8.15, 18.62], [-3.84, 6.79, 18.62], [-3.85, 5.47, 20.54], [-5.72, 4.05, 20.59], [-1.9, 8.23, 22.61], [-3.83, 6.88, 22.41], [-3.93, 5.85, 24.52], [-2.17, 9.68, 24.58], [-5.77, 7.77, 7.49], [-0.01, 1.2, 6.89], [-0.0, 0.0, 8.94], [1.92, 4.08, 9.03], [-5.76, 8.14, 10.96], [-0.0, 1.34, 10.92], [0.0, 0.0, 12.86], [1.92, 4.08, 12.86], [1.92, 2.72, 14.78], [0.0, 1.36, 14.78], [0.0, 0.0, 16.7], [1.92, 4.08, 16.7], [1.92, 2.72, 18.62], [0.0, 1.36, 18.62], [-3.83, 10.79, 20.48], [1.88, 4.1, 20.55], [1.88, 2.7, 22.41], [-0.04, 1.35, 22.31], [-0.2, 0.5, 24.43], [1.85, 3.22, 24.69], [-1.93, 2.34, 7.49], [-0.01, 6.64, 6.89], [-0.0, 5.44, 8.94], [-1.92, 4.08, 9.03], [-1.92, 2.7, 10.96], [-0.0, 6.77, 10.92], [0.0, 5.43, 12.86], [-1.92, 4.08, 12.86], [-1.92, 2.72, 14.78], [0.0, 6.79, 14.78], [0.0, 5.43, 16.7], [-1.92, 4.08, 16.7], [-1.92, 2.72, 18.62], [-0.0, 6.79, 18.62], [-0.02, 5.47, 20.6], [-1.94, 4.13, 20.44], [-1.96, 2.64, 22.18], [0.01, 6.72, 22.65], [0.93, 5.77, 24.83], [-2.41, 4.04, 23.96], [-4.6, 5.62, 38.76], [0.35, 2.12, 38.77], [-4.04, 3.19, 39.19], [-2.13, 1.84, 39.18], [-6.92, 5.23, 37.88], [-2.12, 3.87, 37.39], [-1.17, 1.16, 36.64], [-5.0, 3.87, 36.64], [-5.97, 6.59, 35.84], [-3.08, 2.51, 35.43], [-0.81, 2.94, 34.21], [-3.44, 4.8, 34.22], [-0.21, 0.46, 34.21], [-5.96, 4.56, 34.21], [-3.08, 2.51, 32.98], [-5.96, 6.59, 32.53], [-5.0, 3.87, 31.78], [-1.16, 1.15, 31.78], [-2.11, 3.86, 31.03], [-6.92, 5.25, 30.59], [-4.62, 5.64, 29.42], [0.37, 2.1, 29.38], [-4.08, 3.16, 29.35], [-2.15, 1.77, 29.34], [-6.89, 5.24, 28.17], [-2.1, 3.87, 27.89], [-1.17, 1.1, 26.89], [-4.99, 3.85, 26.91], [-5.95, 6.6, 26.28], [-2.87, 2.78, 25.73], [-2.67, 8.34, 38.76], [2.28, 4.84, 38.77], [-2.12, 5.9, 39.19], [-0.21, 4.55, 39.18], [-5.0, 7.94, 37.88], [-0.2, 6.59, 37.39], [0.76, 3.87, 36.64], [-3.08, 6.58, 36.64], [-4.04, 9.31, 35.84], [-1.16, 5.23, 35.43], [1.12, 5.65, 34.21], [-1.52, 7.52, 34.22], [1.71, 3.18, 34.21], [-4.04, 7.28, 34.21], [-1.16, 5.23, 32.98], [-4.04, 9.3, 32.53], [-3.08, 6.59, 31.78], [0.76, 3.87, 31.78], [-0.19, 6.58, 31.06], [-5.02, 7.93, 30.59], [-2.75, 8.39, 29.4], [2.36, 4.78, 29.38], [-2.09, 5.96, 29.38], [-0.15, 4.6, 29.34], [-5.04, 7.93, 28.19], [-0.23, 6.62, 27.53], [0.71, 3.87, 26.88], [-3.08, 6.6, 27.01], [-4.0, 9.25, 26.31], [-1.42, 5.07, 25.7]], "relaxed_positions_A": [[-1.93, 7.77, 7.49], [-3.85, 6.64, 6.89], [-3.84, 5.44, 8.94], [-5.77, 4.08, 9.03], [-1.92, 8.14, 10.96], [-3.84, 6.77, 10.92], [-3.84, 5.43, 12.86], [-1.92, 9.51, 12.86], [-1.92, 8.15, 14.78], [-3.84, 6.79, 14.78], [-3.84, 5.43, 16.7], [-1.92, 9.51, 16.7], [-1.92, 8.15, 18.62], [-3.84, 6.79, 18.62], [-3.85, 5.47, 20.56], [-5.72, 4.04, 20.59], [-1.88, 8.22, 22.63], [-3.84, 6.89, 22.43], [-3.91, 5.81, 24.51], [-2.14, 9.64, 24.62], [-5.77, 7.77, 7.49], [-0.01, 1.2, 6.89], [-0.0, 0.0, 8.94], [1.92, 4.08, 9.03], [-5.76, 8.14, 10.96], [-0.0, 1.34, 10.92], [0.0, 0.0, 12.86], [1.92, 4.08, 12.86], [1.92, 2.72, 14.78], [0.0, 1.36, 14.78], [0.0, 0.0, 16.7], [1.92, 4.08, 16.7], [1.92, 2.72, 18.62], [0.0, 1.36, 18.62], [-3.82, 10.79, 20.49], [1.89, 4.1, 20.54], [1.87, 2.71, 22.42], [-0.04, 1.35, 22.31], [-0.12, 0.53, 24.45], [1.8, 3.16, 24.73], [-1.93, 2.34, 7.49], [-0.01, 6.64, 6.89], [-0.0, 5.44, 8.94], [-1.92, 4.08, 9.03], [-1.92, 2.7, 10.96], [-0.0, 6.77, 10.92], [0.0, 5.43, 12.86], [-1.92, 4.08, 12.86], [-1.92, 2.72, 14.78], [0.0, 6.79, 14.78], [0.0, 5.43, 16.7], [-1.92, 4.08, 16.7], [-1.92, 2.72, 18.62], [0.0, 6.79, 18.62], [-0.02, 5.47, 20.6], [-1.94, 4.12, 20.45], [-1.97, 2.64, 22.21], [0.02, 6.69, 22.67], [0.95, 5.76, 24.86], [-2.38, 4.04, 24.0], [-4.59, 5.64, 38.83], [0.36, 2.14, 38.84], [-4.03, 3.21, 39.26], [-2.12, 1.86, 39.25], [-6.92, 5.25, 37.95], [-2.12, 3.9, 37.46], [-1.16, 1.18, 36.71], [-4.99, 3.89, 36.7], [-5.96, 6.61, 35.91], [-3.08, 2.54, 35.5], [-0.8, 2.96, 34.28], [-3.43, 4.83, 34.29], [-0.2, 0.49, 34.28], [-5.95, 4.58, 34.28], [-3.08, 2.54, 33.05], [-5.96, 6.61, 32.6], [-5.0, 3.89, 31.85], [-1.15, 1.18, 31.85], [-2.11, 3.89, 31.11], [-6.92, 5.25, 30.64], [-4.63, 5.68, 29.44], [0.41, 2.1, 29.45], [-4.06, 3.22, 29.41], [-2.11, 1.82, 29.41], [-6.91, 5.25, 28.21], [-2.07, 3.88, 27.9], [-1.18, 1.12, 26.91], [-4.99, 3.86, 26.91], [-5.96, 6.63, 26.35], [-2.9, 2.78, 25.76], [-2.67, 8.36, 38.83], [2.28, 4.86, 38.84], [-2.11, 5.93, 39.26], [-0.2, 4.58, 39.25], [-5.0, 7.97, 37.95], [-0.2, 6.61, 37.46], [0.76, 3.9, 36.71], [-3.07, 6.61, 36.7], [-4.04, 9.33, 35.91], [-1.15, 5.25, 35.5], [1.12, 5.68, 34.28], [-1.51, 7.54, 34.29], [1.72, 3.21, 34.28], [-4.03, 7.3, 34.28], [-1.15, 5.25, 33.05], [-4.04, 9.33, 32.6], [-3.08, 6.61, 31.85], [0.77, 3.89, 31.85], [-0.18, 6.61, 31.11], [-5.0, 7.97, 30.64], [-2.73, 8.4, 29.44], [2.34, 4.82, 29.42], [-2.11, 5.96, 29.43], [-0.15, 4.58, 29.41], [-5.02, 7.98, 28.22], [-0.21, 6.63, 27.75], [0.71, 3.9, 26.91], [-3.06, 6.64, 27.0], [-4.05, 9.3, 26.33], [-1.4, 5.1, 25.73]], "largest_force_eV_per_A": 0.064}, "run_times": ["structure search with the learned potential PET-MAD and D3 (120 atoms): 323 s on 16 vCPUs (AMD EPYC).", "r²SCAN+rVV10 potentials and edges of a bulk crystal in our DFT code (2 atoms): 3 s on 16 vCPUs (AMD EPYC).", "HSE06 band edges of a bulk crystal in our DFT code (2 atoms): 8 s on 16 vCPUs (Intel Xeon).", "r²SCAN+rVV10 relaxation of a slab in our DFT code, 7 runs (60 to 120 atoms): 37 to 601 s each on 16 vCPUs (Intel Xeon).", "r²SCAN+rVV10 single point of a slab in our DFT code, 7 runs (60 to 120 atoms): 47 to 493 s each on 16 vCPUs (AMD EPYC, Intel Xeon)."]}